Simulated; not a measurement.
{"series": "Pairs of F on a site of O with a defect on a site of O in polar Hf0.5Zr0.5O2 with its cations ordered, at the charge +2", "what_changes": "the partner", "about": "These values are gathered from the members' own records, and the series may have further members that aren't given here. A pair of members is compared in the methods that have both. The methods disagree on it if two put it in opposite orders, each by more than any stated margin, and it's otherwise too close to tell if one is within that margin. Signs are counted likewise. A percentage is null where the mean size is within the margin. Agreement between methods doesn't show that they're right.", "quantities": [{"quantity": "the relaxation volume with the Fermi level tied to the conduction band's edge, in Å³", "methods_and_checks": ["Plane-wave PAW DFT, from supercells' stresses, with each method on its own lattice. Against measurements, and as a share of their mean size, HSE06 missed the volumes of 12 dopants in Si, Ge, GaAs and diamond by 20% on average, the pressure shifts of 16 levels in Si, Ge, GaAs and InP by 19%, and the traceless dipoles of 6 defects in Si and diamond by 26%, with every clear sign right. Most of those levels' shifts are largely the band's own. No other host was checked, and so no oxide or nitride."], "members": [{"member": "F on a site of O", "note": "In the search this pair lay above its separated parts at every Fermi level, so it isn't bound, and would last only while they can't move.", "HSE06": 5.3, "DD-r²SCAN": 5.5, "r²SCAN": 5.6}, {"member": "N on a site of O", "HSE06": 9.4, "DD-r²SCAN": 9.7, "r²SCAN": 9.9}], "agreement": {"margin": 0.7, "all methods": {"on_each_member's_sign": {"agree": 2, "disagree": 0}, "on_each_pair's_order": {"agree": 1, "disagree": 0}}, "DD-r²SCAN against HSE06": {"on_each_member's_sign": {"agree": 2, "disagree": 0}, "on_each_pair's_order": {"agree": 1, "disagree": 0}, "mean_difference": 0.25, "mean_absolute_difference_as_percent_of_the_mean_size": 3.4, "mean_absolute_difference_in_changes_between_members_as_percent_of_their_mean_size": 2.4}, "r²SCAN against HSE06": {"on_each_member's_sign": {"agree": 2, "disagree": 0}, "on_each_pair's_order": {"agree": 1, "disagree": 0}, "mean_difference": 0.4, "mean_absolute_difference_as_percent_of_the_mean_size": 5.4, "mean_absolute_difference_in_changes_between_members_as_percent_of_their_mean_size": 4.9}}}]}